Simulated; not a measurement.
{"formula": "La4Ni2Ga5", "space_group": "P2/m", "property": "plasma frequency and Fermi velocity", "method": {"name": "r²SCAN", "program": "The DFT code and BoltzTraP2 26.3.1", "known_error": "In our tests on 28 metals, its plasma frequencies missed the measured ones by 13% in the median and were mostly too high, most of all in the magnets Fe and FeSn, at 1.7 and 2.6 times the measured."}, "notes": ["BoltzTraP2 interpolated the bands from 4565 irreducible k-points. The sums over the Fermi surface are at 300 K, without spin–orbit coupling. The plasma frequency is Drude's, unscreened. All electrons are taken to have one mean free path λ, which isn't calculated. Correlations that make electrons heavier are left out."], "caution": "The crystal's structure or ground state is in some doubt; see the notes after the results.", "structure": {"cell": {"a": 6.66, "b": 4.444, "c": 8.744, "beta": 86.47}, "sites": [["La", "2m", 0.2298, 0, 0.6422], ["La", "2m", 0.2899, 0, 0.1531], ["Ni", "2n", 0.4914, 0.5, 0.369], ["Ga", "1b", 0, 0.5, 0], ["Ga", "2n", 0.1344, 0.5, 0.3892], ["Ga", "2n", 0.3639, 0.5, 0.8887]], "relaxed_in": "r²SCAN", "starting_structure": "a guess, made by putting other elements into a known structure and scaling its cell"}, "values": {"plasma_frequency_eV": 2.39, "rms_fermi_velocity_1e5_m_per_s": 2.4, "resistivity_times_mean_free_path_1e-16_ohm_m2": 23.3, "lowest_plasma_frequency_eV": 2.22, "highest_plasma_frequency_eV": 2.51, "resistivity_times_mean_free_path_along_best_axis_1e-16_ohm_m2": 21.9, "resistivity_times_mean_free_path_along_worst_axis_1e-16_ohm_m2": 24.1}, "ground_state": {"method": "r²SCAN", "program": "dft", "energy_above_hull_meV_per_atom": 163, "magnetic_order": "none"}, "notes_on_the_results": {"notes": ["The plasma frequency is 2.51 eV along c, 2.43 normal to the bc plane and 2.22 along b, with a root mean square of 2.39. On their own k-mesh, these sums have 0.89 states per eV and atom at the Fermi level.", "The resistivity times λ is 21.9 × 10⁻¹⁶ Ω m² at 3° from c, 24.0 along b and 24.1 at 3° from the normal to the bc plane, with a harmonic mean of 23.3.", "The remaining notes are on the crystal's structure and ground state.", "The crystal's relaxation moved far from the starting structure."]}, "run_times": {"this_property": ["r²SCAN single point with band energies, 11 runs (11 atoms, 180 k-points): from 14 s (bands at 84 k-points) to 71 s (bands at 1,628 k-points) on 16 vCPUs (AMD EPYC), summing to 7.9 min.", "BoltzTraP2, band interpolation and Boltzmann transport, 4 runs (11 atoms): from 4 s (7 bands, 84 irreducible k-points) to 14 s (8 bands, 1,628 irreducible k-points) on 4 vCPUs (AMD EPYC), summing to 27 s.", "BoltzTraP2, band interpolation and Boltzmann transport (11 atoms, 8 bands, 4,565 irreducible k-points): 47 s on 32 vCPUs (AMD EPYC).", "Together these used 2.6 vCPU-hours."]}}